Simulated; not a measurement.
{"formula": "La3InSn2", "space_group": "Pnma", "property": "magnetic ground state among collinear orders", "method": {"name": "r²SCAN", "program": "dft", "known_error": "On metals with no moment on V to Ni or in an f shell in our tests, it told rightly whether a magnet has a net moment or is an antiferromagnet in 4 of 7, gave moments to 7 of 18 that have no magnetic order, and made weak magnets' moments several times too large. Its competing phases and elements may have used any of our builds. Put on one zero, their energies agreed within 0.13 meV per atom in nine of ten, but about one magnetic run in fifty ended in another state."}, "notes": ["The moments are spins alone, and a site's is that within a sphere whose radius is about 0.4 of its atom's shortest bond.", "A label such as La1 counts that element's sites, in the structure's order.", "The values with spin–orbit coupling rest on a further run, with no atom moved and the spins started along c. All the others leave it out.", "r²SCAN can give a metal moments that are too large, or that the real one lacks, and can choose the wrong order."], "caution": "Some of these results are doubtful; see the notes after them.", "values": {"magnetic_order": "antiferromagnetic", "kind_of_order_is_decided_in_this_method": true, "net_moment_μB_per_formula_unit": 0.0, "site_moments_μB": {"La1": [0.17, -0.17], "La2": [0.12, -0.12], "La3": [0.04, -0.04]}, "with_spin_orbit": {"sizes_of_spin_moments_μB": {"La": {"from": 0.04, "to": 0.17}}}, "without_it_on_the_same_k_points": {"sizes_of_spin_moments_μB": {"La": {"from": 0.04, "to": 0.18}}}, "list_of_orders": [{"order": "the ground state's order (spins opposed in all of the La1–La1 pairs at 7.36 Å)", "energy_meV_per_magnetic_atom": -6.7}, {"order": "spins opposed in half of the La1–La1 pairs at 7.36 Å", "energy_meV_per_magnetic_atom": -4.2}, {"order": "parallel spins", "energy_meV_per_magnetic_atom": 0}, {"order": "no moments", "energy_meV_per_magnetic_atom": 20}]}, "structure": {"cell": {"a": 13.128, "b": 4.701, "c": 12.67}, "sites": [["La", "4c", 0.048, 0.25, 0.1183], ["La", "4c", 0.2014, 0.25, 0.805], ["La", "4c", 0.3746, 0.25, 0.0648], ["In", "4c", 0.1396, 0.25, 0.3604], ["Sn", "4c", 0.3097, 0.25, 0.5114], ["Sn", "4c", 0.4856, 0.25, 0.8168]], "relaxed_in": "r²SCAN", "starting_structure": "a guess, made by putting other elements into a known structure and scaling its cell"}, "ground_state": {"method": "r²SCAN", "program": "dft", "energy_above_hull_meV_per_atom": 78}, "notes_on_the_results": {"notes": ["By their coarse meshes of k-points, the list's energies can be several meV off.", "Spins are parallel out to 4.45 Å, and opposed in all of the La1–La2 pairs at 4.68 Å and in none of the La1–La1 pairs at 4.70 Å.", "This is the lowest state found from 11 collinear starts. The list's distances and energies, per magnetic atom, are from rougher runs with fewer k-points, on the structure relaxed from parallel spins. With the full k-points, and relaxed only where that promised a gain, this state lies 6.4 meV per magnetic atom below parallel spins. Relaxing this order promised next to no gain, so its structure is the one to which the parallel start relaxed. The atoms that count as magnetic here are 2/3 of the La."]}}